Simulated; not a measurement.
{"material": "Fm-3m CeO₂(111) on P-3m1 La₂O₃(0001)", "family": "junctions of semiconductors and insulators", "design": {"substrate": "La2O3", "film": "CeO2", "fit": 1}, "method": "One abrupt interface between two stoichiometric slabs in vacuum, at 0 K, with the film strained to the substrate. Indices are on the axes of each space group's standard setting. Each crystal was relaxed beforehand in r²SCAN+rVV10 in VASP. The learned potential PET-MAD ranked its faces and endings, and with D3 chose the arrangement, and but for magnetic metals and some other magnets set the film's thinning and inner displacements and each slab's far face, which DFT holds as they are. r²SCAN+rVV10 in our DFT code (PAW, 480 eV, dipole correction) relaxed up to 6 Å on each side of the interface, and the same atoms of each slab alone, for up to three pairs of endings. The values are those of the pair with the highest work of separation less the cost of its two cuts, which is the potential's less what the bare slabs gain in DFT. Band edges are those of the unstrained bulk crystals in HSE06, plus any spin–orbit shift from r²SCAN in VASP, lined up by the atoms' potentials in each slab's middle, and followed to the interface along any field there.", "check_against_measurements": {"summary": "The valence offsets were compared with published measurements on 103 pairs, whatever face was measured, and the conduction offsets on 40, many of them derived from measured gaps. They were 0.91 and 0.93 eV off (root mean square). Half of the valence offsets were within 0.38 eV, but 19 missed by over 1 eV, and the worst by 3.9 eV. Sorted afterwards, those with a face that is said to be made neutral by a partly filled plane, or with a warning of a field, did no better than predicting no change, and those with a gap of over 6 eV were about 1.2 eV off. The work and the dipole are unchecked. About a fifth of the library was added after this comparison: most of its magnets, ordered alloys and semimetals, every crystal of over 24 atoms, and those with Pr, Nd or a noble gas.", "properties": {"valence offset": {"bar": "missed, with a mean error in a change of 0.92 eV, against a bar of 0.35 and 1.76 for predicting no change", "least_change_taken_as_resolved": "0.95 eV"}, "conduction offset": {"bar": "missed, with a mean error in a change of 0.70 eV, against a bar of 0.35 and 1.42 for predicting no change", "least_change_taken_as_resolved": "0.95 eV"}}}, "warnings": ["Nothing tests how far the two crystals would react in time, or whether this interface could be grown. Other faces, endings or oxygen contents can give very different values."], "substrate": {"formula": "La2O3", "space_group": "P-3m1", "lattice_lengths_A": [3.924, 3.924, 6.077], "face": "(0001)", "cells_in_the_ending": 1, "outer_planes_before_relaxing": "O, La at 0.7 Å, O at 2.1 Å", "on_the_relaxed_bare_face": "each element's outermost atom lies at a depth of 0.0 Å for O and 0.6 Å for La", "hse06_gap_eV": 5.27, "r2scan_rvv10_gap_without_spin_orbit_coupling_eV": 4.18, "spin_orbit_coupling_included": true, "bare_ionisation_energy_eV": 6.37, "bare_electron_affinity_eV": 1.09}, "film": {"formula": "CeO2", "space_group": "Fm-3m", "lattice_lengths_A": [5.422, 5.422, 5.422], "face": "(111)", "cells_in_the_ending": 1, "outer_planes_before_relaxing": "O, Ce at 0.8 Å, O at 1.6 Å", "on_the_relaxed_bare_face": "each element's outermost atom lies at a depth of 0.0 Å for O and 0.7 Å for Ce", "note": "The lattice lengths are the unstrained crystal's, and the bare levels the strained film's.", "hse06_gap_eV": 3.48, "r2scan_rvv10_gap_without_spin_orbit_coupling_eV": 2.23, "spin_orbit_coupling_included": true, "bare_ionisation_energy_eV": 7.05, "bare_electron_affinity_eV": 3.57}, "fit": "1 cell of CeO₂(111) on 1 of La₂O₃(0001), with [1-10] along [11-20], in 13.3 Å² and 33 atoms; the film is strained by +2.4% and +2.4% in the plane and −2.3% along its normal", "values": {"valence_offset_eV": 0.28, "conduction_offset_eV": -1.52, "work_of_separation_J_per_m2": 2.13, "shortest_distance_across_A": 2.36, "interface_dipole_eV": 0.96, "alignment": "straddling (type I), with the lower conduction edge in CeO₂ and the higher valence edge in CeO₂"}, "standard_errors": {}, "definitions": {"valence_offset_eV": "The film's valence edge less the substrate's.", "conduction_offset_eV": "The film's conduction edge less the substrate's.", "work_of_separation_J_per_m2": "The energy to part the interface into two relaxed slabs, with the film still strained.", "shortest_distance_across_A": "The shortest distance between an atom of the substrate and one of the film.", "interface_dipole_eV": "How far joining raises the film's levels against the substrate's, from where a common vacuum level puts them."}, "search": ["the learned potential PET-MAD, with D3's dispersion, relaxed 32 placings, and has a work of separation of 2.27 J/m² for this one", "La₂O₃ ends, before relaxing and in one cell of its face, in O, La at 0.7 Å, O at 2.1 Å", "CeO₂ ends, before relaxing and in one cell of its face, in O, Ce at 0.8 Å, O at 1.6 Å"], "other_endings": [], "bonding": "shortest distance across 2.36 Å (O–La, the film's atom first); contacts within 1.17 times their covalent radii and 0.7 Å of both atoms' shortest: O–La 7.5 per nm² at 2.36 Å, Ce–O 7.5 per nm² at 2.39 Å", "structure": {"cell_A": [[3.924, 0.0, 0.0], [-1.962, 3.398, 0.0], [0.0, 0.0, 48.0]], "symbols": "O La O La O O La O La O O La O La O O Ce O O Ce O O Ce O O Ce O O Ce O O Ce O", "substrate_atoms": 15, "positions_from_the_learned_potential_A": [[-0.0, 2.26, 6.61], [1.96, 1.13, 7.24], [0.0, 0.01, 8.78], [-0.0, 2.26, 10.27], [1.96, 1.13, 10.94], [-0.0, 2.27, 12.71], [1.96, 1.13, 13.37], [0.0, 0.0, 14.86], [-0.0, 2.27, 16.35], [1.96, 1.13, 17.01], [0.0, 2.27, 18.76], [1.96, 1.13, 19.45], [0.01, 0.01, 20.91], [0.0, 2.26, 22.43], [1.97, 1.13, 23.1], [1.96, 1.13, 41.39], [0.0, 2.26, 40.69], [1.96, 3.39, 39.92], [0.0, 2.26, 38.44], [1.96, 3.4, 37.67], [1.96, 1.13, 36.92], [1.96, 3.39, 35.38], [1.96, 1.13, 34.63], [-0.0, 2.26, 33.87], [1.96, 1.13, 32.33], [-0.0, 2.26, 31.57], [1.96, 3.39, 30.81], [0.0, 2.26, 29.28], [1.96, 3.39, 28.53], [1.96, 1.13, 27.77], [1.96, 3.4, 26.24], [1.96, 1.13, 25.49], [0.0, 2.26, 24.76]], "relaxed_positions_A": [[-0.0, 2.26, 6.61], [1.96, 1.13, 7.24], [0.0, 0.01, 8.78], [-0.0, 2.26, 10.27], [1.96, 1.13, 10.94], [0.0, 2.27, 12.71], [1.96, 1.13, 13.37], [0.0, 0.0, 14.86], [0.0, 2.27, 16.35], [1.96, 1.13, 17.01], [0.0, 2.27, 18.79], [1.96, 1.13, 19.45], [0.0, 0.0, 20.94], [-0.0, 2.26, 22.43], [1.96, 1.13, 23.12], [1.97, 1.13, 41.41], [0.0, 2.26, 40.72], [1.96, 3.4, 39.94], [0.0, 2.26, 38.46], [1.96, 3.4, 37.7], [1.96, 1.13, 36.95], [1.96, 3.4, 35.41], [1.96, 1.13, 34.65], [-0.0, 2.26, 33.9], [1.96, 1.13, 32.35], [-0.0, 2.26, 31.59], [1.96, 3.4, 30.84], [0.0, 2.26, 29.3], [1.96, 3.4, 28.55], [1.96, 1.13, 27.79], [1.96, 3.4, 26.26], [1.96, 1.13, 25.5], [0.0, 2.26, 24.78]], "largest_force_eV_per_A": 0.035}, "run_times": ["structure search with the learned potential PET-MAD and D3 (33 atoms): 105 s on 16 vCPUs (AMD EPYC).", "r²SCAN+rVV10 potentials and edges of a bulk crystal in our DFT code (5 atoms): 6 s on 16 vCPUs (AMD EPYC).", "HSE06 band edges of a bulk crystal in our DFT code (5 atoms): 7 s on 16 vCPUs (AMD EPYC).", "r²SCAN+rVV10 potentials and edges of a bulk crystal in our DFT code (3 atoms): 14 s on 16 vCPUs (AMD EPYC).", "HSE06 band edges of a bulk crystal in our DFT code (3 atoms): 74 s on 16 vCPUs (AMD EPYC).", "r²SCAN+rVV10 relaxation of a slab in our DFT code, 2 runs (18 to 33 atoms): 174 to 672 s each on 16 vCPUs (AMD EPYC).", "r²SCAN+rVV10 single point of a slab in our DFT code, 2 runs (18 to 33 atoms): 45 to 91 s each on 16 vCPUs (AMD EPYC).", "r²SCAN+rVV10 relaxation of a slab in our DFT code (15 atoms): 24 s on 16 vCPUs (AMD EPYC).", "r²SCAN+rVV10 single point of a slab in our DFT code (15 atoms): 8 s on 16 vCPUs (AMD EPYC)."]}